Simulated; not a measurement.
{"formula": "Sc4N2Se3", "space_group": "C2/m", "property": "band gap", "method": {"name": "HSE06, without phonons or spin–orbit coupling, but for the values that name the coupling", "program": "dft", "known_error": "In our tests on 150 semiconductors to which it gave 1 to 4 eV, HSE06 missed the measured gap by 0.3 eV on average, and was up to about 1 eV too narrow in ionic ones."}, "notes": ["HSE06's band edges were sought on its k-mesh, at points where the ground state's bands lie at or near their edges, and where its own levels pointed to a narrower gap. So a place that symmetry doesn't fix is usually taken from those bands, and is only rough.", "In our tests on 16 gaps under 4 eV, HSE06 with the coupling was 0.2 eV narrower than measured on average, and it can be 1 eV narrower in an ionic crystal.", "Coordinates of k are in the reciprocal axes of the conventional cell."], "structure": {"cell": {"a": 12.526, "b": 3.687, "c": 9.537, "beta": 128.78}, "sites": [["Sc", "4i", 0.236, 0, 0.3588], ["Sc", "4i", 0.4454, 0, 0.1599], ["N", "4i", 0.3553, 0, 0.6334], ["Se", "2a", 0, 0, 0], ["Se", "4i", 0.1687, 0, 0.7712]], "relaxed_in": "r²SCAN", "starting_structure": "a guess, made by putting other elements into another crystal's structure, and relaxing or resizing it with learned potentials"}, "values": {"band_gap_eV": 2.29, "gap_type": "indirect", "valence_top_at": "Γ", "conduction_bottom_at": "near k = (0.68, 0, −0.8)", "least_direct_gap_eV": 2.37, "least_direct_gap_at": "zone-boundary point k = (1, 0, −0.5)", "band_gap_with_spin_orbit_eV": 2.22}, "ground_state": {"method": "r²SCAN", "program": "dft", "energy_above_hull_meV_per_atom": 75, "band_gap_eV": 1.67, "magnetic_order": "none"}, "notes_on_the_results": {"notes": ["The gap with spin–orbit coupling is HSE06's, less the 0.07 eV that the coupling takes from the gap in r²SCAN on this structure."]}, "run_times": {"this_property": ["HSE06 single point with band energies (9 atoms, 60 k-points, bands at 4 k-points): 15 s on 16 vCPUs (AMD EPYC).", "r²SCAN+SOC single point with band energies (9 atoms, 48 k-points, with a search for the band edges over many further k-points): 10 s on 16 vCPUs (AMD EPYC).", "Together these used 6.7 vCPU-minutes.", "Of these, the runs added for a study of the band edges with spin–orbit coupling (methods run: r²SCAN+SOC) used 2.7 vCPU-minutes.", "A calculation may also rest on runs that weren't added for it."]}}